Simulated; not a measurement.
{"title": "Ordered monolayers of R–PO(OH)₂ (R = butyl) on bare α-Al₂O₃(0001)", "method": "Plane-wave PAW DFT in VASP 6.6.1, at 0 K with no vibrations. rev-vdW-DF2 relaxed the structures, and r²SCAN+rVV10, optB88-vdW and BEEF-vdW are single points on those. The three vdW-DFs use VASP's recommended PAW datasets at 500 eV, and r²SCAN+rVV10 harder ones at 600 eV. The single points have real-space projectors, a dipole correction and on a metal a finer mesh of k-points than the relaxations. Smearing is Gaussian, of 0.15 eV on a metal and otherwise 0.03, and energies are extrapolated to none. At each density, rigid molecules with extended chains were packed from random starts, the learned potential PET-MAD-S with D3 relaxed and varied the best of those, and DFT relaxed the lowest few. The free molecule is the lowest of up to four conformers, with its chain extended. A second search on the potential began from the lowest arrangements of the heads and their protons that it had found with ethyl tails.", "known_errors": "This kind of calculation missed our marks against measured monolayers, each of which was compared at its measured density, or else at the one with the lowest energy per molecule. For 33 layers the change of work function was off by 0.5 to 0.6 eV (69 to 87%, by the functional), mostly too negative, which is about as poor as guessing one value. Only 8 of those were measured from a clean face, and there rev-vdW-DF2 was off by 0.4 eV (56%). The tilts of 22 were off by 23° (109%), mostly too large. The thicknesses of 13 were off by 18%, and the densities of 18 by 19%, both mostly too small. The energies are unchecked. A second, harder search of 55 random layers found a packing over 0.1 eV lower for 3 of them, by up to 0.3 eV (16%). It moved their changes of work function, which depend strongly on the packing, by about 0.14 eV (12%) on average, and by up to 1.6 eV. Finer k-points moved 16 layers' energies by at most 0.02 eV (0.3% on average). The layer is a perfect crystal with at most three molecules in its cell, on a flat face. So small a cell can space the heads unevenly, which overstates a layer's crowding. A real layer has disordered chains, domains and pinholes, and may rebuild the face, as thiolates do on Cu, Ag and Au by binding adatoms. The search started from the stated form of the head, with acidic protons free to move, so another form may be lower. No barrier to forming the layer, or to its falling apart, was calculated. The energies leave out the entropy that a gas loses on binding, and any solvent, so they don't by themselves say which density forms. ", "face": {"name": "bare α-Al₂O₃(0001)", "made": "The slab was cut from the bulk crystal, with 4 Al–O₃–Al layers, of which the lowest is held. Its back is bare and relaxed. It keeps the lattice constants of r²SCAN+rVV10, and was relaxed again in each layer's own cell."}, "molecule": {"formula": "C₄H₁₁O₃P", "smiles": "OP(=O)(O)CCCC", "R": "butyl"}, "equation": "R–PO(OH)₂ → RPO₃H* + H*", "notation": "* marks what is on the face, and a negative energy is downhill from the clean face and the gas. The H* is on one of the face's anions. A tilt is from the face's normal, and the thickness runs from the clean face's highest atom to each molecule's highest, both other than H, and is averaged over the cell's molecules. The change of work function is that of the vacuum level over the face, against that under the slab. It leaves out band bending.", "layers": [{"molecules_per_nm²": 5.11, "area_per_molecule_Å²": 19.6, "molecules_in_the_cell": 1, "k_points": "4×4", "energy_of_the_equation_per_molecule_eV": {"rev-vdW-DF2": -3.65, "r²SCAN+rVV10": -3.98, "optB88-vdW": -3.97, "BEEF-vdW": -2.99}, "energy_per_area_in_rev-vdW-DF2_eV_per_nm²": -18.6, "change_of_work_function_eV": {"rev-vdW-DF2": -0.18, "r²SCAN+rVV10": -0.04, "optB88-vdW": -0.16, "BEEF-vdW": -0.03}, "tilt_of_each_tail_degrees": [39], "thickness_Å": 7.3, "gauche_bonds_within_the_cell's_tails": 0, "each_molecule's_bonds_to_the_face_Å": ["O–Al 1.81, O–Al 1.83, O–Al 1.87"], "packings_relaxed_with_the_potential": 233, "DFT's_other_packings_above_it_eV_per_molecule": [0.02, 0.04], "notes_on_the_results": {"doubts": ["Protons moved as it relaxed. In each cell the molecules have given 2 to the face, where by the equation they give 1. The values are of the relaxed structure.", "One of the face's Al has moved by 1.9 Å under the layer, and the values include that change of the face."]}}, {"molecules_per_nm²": 3.41, "area_per_molecule_Å²": 29.3, "molecules_in_the_cell": 2, "k_points": "2×4", "energy_of_the_equation_per_molecule_eV": {"rev-vdW-DF2": -3.84, "r²SCAN+rVV10": -4.07, "optB88-vdW": -4.11, "BEEF-vdW": -3.32}, "energy_per_area_in_rev-vdW-DF2_eV_per_nm²": -13.1, "change_of_work_function_eV": {"rev-vdW-DF2": -0.54, "r²SCAN+rVV10": -0.44, "optB88-vdW": -0.53, "BEEF-vdW": -0.42}, "tilt_of_each_tail_degrees": [45, 38], "thickness_Å": 7.0, "gauche_bonds_within_the_cell's_tails": 0, "each_molecule's_bonds_to_the_face_Å": ["O–Al 1.82, O–Al 1.88, O–Al 1.89", "O–Al 1.84, O–Al 1.93, O–Al 1.93"], "packings_relaxed_with_the_potential": 480, "DFT's_other_packings_above_it_eV_per_molecule": [0.03, 0.1, 0.16], "notes_on_the_results": {"doubts": ["Protons moved as it relaxed. In each cell the molecules have given 4 to the face, where by the equation they give 2. The values are of the relaxed structure.", "One of the face's Al has moved by 1.0 Å under the layer, and the values include that change of the face."]}}, {"molecules_per_nm²": 2.56, "area_per_molecule_Å²": 39.1, "molecules_in_the_cell": 1, "k_points": "2×4", "energy_of_the_equation_per_molecule_eV": {"rev-vdW-DF2": -4.59, "r²SCAN+rVV10": -4.88, "optB88-vdW": -4.84, "BEEF-vdW": -4.25}, "energy_per_area_in_rev-vdW-DF2_eV_per_nm²": -11.7, "change_of_work_function_eV": {"rev-vdW-DF2": -0.46, "r²SCAN+rVV10": -0.38, "optB88-vdW": -0.45, "BEEF-vdW": -0.36}, "tilt_of_each_tail_degrees": [37], "thickness_Å": 7.5, "gauche_bonds_within_the_cell's_tails": 0, "each_molecule's_bonds_to_the_face_Å": ["O–Al 1.79, O–Al 1.81, O–Al 1.86"], "packings_relaxed_with_the_potential": 240, "notes_on_the_results": {"doubts": ["Protons moved as it relaxed. In each cell the molecules have given 2 to the face, where by the equation they give 1. The values are of the relaxed structure.", "One of the face's Al has moved by 2.0 Å under the layer, and the values include that change of the face."]}}], "between_the_densities": {"molecules_per_nm²_with_the_lowest_energy_per_molecule": {"rev-vdW-DF2": 2.56, "r²SCAN+rVV10": 2.56, "optB88-vdW": 2.56, "BEEF-vdW": 2.56}, "one_density_is_within_0.05_eV_of_the_lowest_in_every_method": true, "energy_of_each_added_molecule_eV": {"from 2.56 to 3.41 per nm²": {"rev-vdW-DF2": -1.6, "r²SCAN+rVV10": -1.6, "optB88-vdW": -2.0, "BEEF-vdW": -0.5}, "from 3.41 to 5.11 per nm²": {"rev-vdW-DF2": -3.3, "r²SCAN+rVV10": -3.8, "optB88-vdW": -3.7, "BEEF-vdW": -2.3}}, "note": "An added molecule's energy is a small difference between two layers, which magnifies their errors several times."}, "structure_of_one_layer": {"molecules_per_nm²": 5.11, "cell_Å": [[4.491, -1.556, 0.0], [-0.898, 4.668, 0.0], [0.0, 0.0, 36.0]], "atoms_Å": ["Al 0.00 0.00 1.00 held", "O 2.92 -0.97 1.14 held", "O 3.87 1.45 1.14 held", "O 1.30 1.07 1.14 held", "Al 0.90 2.59 2.00 held", "Al 2.70 0.52 2.30", "O 0.62 4.04 3.30", "O -0.22 1.62 3.29", "O 2.30 2.11 3.31", "Al 0.01 0.00 4.18", "Al 0.90 2.58 4.64", "O -0.61 3.21 5.50", "O 1.08 0.94 5.49", "O 2.20 3.60 5.51", "Al 2.68 0.54 6.39", "Al -0.07 -0.08 6.80", "O 2.43 1.91 7.63", "O 1.56 -0.35 7.69", "O 4.21 -0.11 7.79", "Al 1.52 1.19 9.04", "O 10.01 -0.39 9.86", "P 8.71 0.17 10.49", "O 8.56 1.65 10.13", "O 7.51 -0.70 10.05", "C 8.84 -0.04 12.27", "C 10.01 0.68 12.94", "C 10.18 0.23 14.39", "C 11.31 0.93 15.14", "H 3.66 -0.16 8.61", "H 8.93 -1.13 12.42", "H 7.87 0.27 12.72", "H 9.84 1.78 12.89", "H 10.93 0.49 12.37", "H 10.35 -0.86 14.41", "H 9.23 0.39 14.94", "H 11.41 0.56 16.17", "H 12.27 0.77 14.63", "H 11.14 2.02 15.19", "H 1.76 -1.28 7.97"]}, "run_times": ["rev-vdW-DF2 relaxation of a molecule in VASP, with the learned potential PET-MAD-S choosing the steps, 4 runs (19 atoms): 325 to 1,616 s each on 32 vCPUs (AMD EPYC).", "single points of a molecule in VASP, in rev-vdW-DF2, optB88-vdW, BEEF-vdW (19 atoms): 177 s on 32 vCPUs (Intel Xeon).", "single points of a molecule in VASP, in r²SCAN+rVV10 (19 atoms): 283 s on 32 vCPUs (AMD EPYC).", "search over packings with the learned potential PET-MAD-S and D3, 54 runs (33 to 59 atoms): 109 to 626 s each on 16 vCPUs (AMD EPYC, Intel Xeon).", "rev-vdW-DF2 relaxation in VASP, with the learned potential PET-MAD-S choosing the steps, 7 runs (20 to 40 atoms): 360 to 1,902 s each on 16 vCPUs (AMD EPYC, Intel Xeon).", "single points in VASP, in rev-vdW-DF2, optB88-vdW, BEEF-vdW, 3 runs (20 to 40 atoms): 360 to 807 s each on 16 vCPUs (AMD EPYC).", "single points in VASP, in r²SCAN+rVV10, 6 runs (20 to 98 atoms): 348 to 2,380 s each on 32 vCPUs (AMD EPYC, Intel Xeon).", "single points in VASP, in rev-vdW-DF2, with spin (39 atoms): 277 s on 16 vCPUs (AMD EPYC).", "search over packings with the learned potential PET-MAD-S and D3, 27 runs (86 to 98 atoms): 474 to 1,621 s each on 32 vCPUs (AMD EPYC, Intel Xeon).", "rev-vdW-DF2 relaxation in VASP, with the learned potential PET-MAD-S choosing the steps, 7 runs (59 to 98 atoms): 430 to 2,409 s each on 32 vCPUs (AMD EPYC).", "single points in VASP, in rev-vdW-DF2, optB88-vdW, BEEF-vdW, 3 runs (59 to 98 atoms): 575 to 1,089 s each on 32 vCPUs (AMD EPYC).", "single points in VASP, in rev-vdW-DF2, with spin, 2 runs (59 to 98 atoms): 320 to 761 s each on 32 vCPUs (AMD EPYC)."]}